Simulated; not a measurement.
{"property": "nucleation of a metal on a surface: a small cluster, flat against heaped", "metal": "Mo", "atoms": 6, "substrate": "bare TaC(100)", "series": ["Mo clusters on bare TaC(100), by the number of atoms", "Clusters of 6 atoms on bare TaC(100), by the metal", "Clusters of 6 Mo atoms, by the substrate"], "slab": "The slab was cut from the bulk crystal, with 4 atomic layers. The lowest 2 are held at the bulk's places. Its cell has 104 atoms. ", "method": "Plane-wave PAW DFT, with a dipole correction, a 3×3 k-mesh and 0.15 eV of Gaussian smearing, from which the energies are extrapolated to none. r²SCAN+rVV10 (cutoff 450 eV) chose the structures. RPBE (420 eV) and PBEsol (420 eV) relaxed those again wherever they give a value, with no wider search. All are on r²SCAN+rVV10's lattice. In the DFT code each final energy had a search for lower electronic states with collinear spins, which doesn't try every magnetic order. There is no spin–orbit, zero-point or thermal term, and no vibrations were calculated. The free atom is in each method's lowest state, which needn't be the real atom's.", "search": "The learned potentials PET-MAD-S v1.6.0 and PET-OMat-S v1.0.0 (with D3) and a third one relaxed 510 random, grown and altered starts, and any that split or came within 4.3 Å of its periodic image was dropped. r²SCAN+rVV10 at 450 eV on a 2×2 k-mesh shifted off Γ began to relax 21 of their low structures, and went on with 5, of which 3 had the full settings. A potential also chose some of the relaxations' steps, but every structure here ends on DFT's own forces (at most 0.06 eV/Å, or 0.08 in the other relaxed methods).", "definitions": "A cluster is heaped if an atom sits on top of others, or stands over 1.2 Å above one and clearly further from the slab, so an upright one counts. Any other is called flat, and can be tilted, puckered or even three-dimensional. Either may be a saddle. One under which a bond of the slab has parted counts apart, as reacted. Reactions, alloying and defects weren't searched for. But for their difference, the energies are of the lower of flat and heaped, and a positive binding is a gain.", "known_errors": "This method missed our own marks against measurements. In r²SCAN+rVV10, dimers' binding on metals had a median error of 47% (0.09 eV; always guessing the measured median gives 34%), too strong in 6 of 14, with the right sign in 10 of 11 changes over 0.1 eV. Lone atoms' binding, nearly all on metals, had a median error of 26% (0.53 eV; always guessing the measured median gives 15%), too strong in 21 of 26, with the right sign in 48 of 62 changes over 0.1 eV. Whether the flat cluster of six is the lower gave the observed wetting in 50 of 59 pairs, and wrongly said 'wets' in 9 and 'does not wet' in 0, while guessing that metals alone are wetted gets 50. No nitride, silica or passivated face was among these. A search of twice the effort from another seed, on 25 random pairs of this sort, ended over 0.1 eV lower for 8 of 129 structures and as much higher for 1 (by at most 1.2 eV, or 11% of that one's binding against free atoms). It found 6 forms that the first hadn't, and missed 3. With a denser mesh (and a metal one layer thicker) or a wider sheet, the binding per atom of 12 clusters of four against free atoms moved by at most 0.09 eV (2%). Heaped less flat moved by at most 0.11 eV (10% of its mean size), but for one case whose new search missed the lowest heap, by 2.0 eV.", "doubts": ["Some of these results are doubtful; see the notes after them."], "energies_eV": {"heaped less flat, for the whole cluster (positive if flat is lower)": {"r²SCAN+rVV10": 1.01, "RPBE": 0.74, "PBEsol": 1.01}, "binding per atom, against lone adatoms": {"r²SCAN+rVV10": 1.66, "RPBE": 1.63, "PBEsol": 1.86}, "binding of the last atom, against a lone adatom": {"r²SCAN+rVV10": 2.23, "RPBE": 1.92, "PBEsol": 2.36}, "energy per atom over the bulk metal": {"r²SCAN+rVV10": 1.32, "RPBE": 1.22, "PBEsol": 1.27}, "binding per atom, against free atoms": {"r²SCAN+rVV10": 4.66, "RPBE": 4.43, "PBEsol": 5.85}, "binding against two clusters, of 4 and 2 atoms": {"r²SCAN+rVV10": 1.73, "RPBE": 1.4, "PBEsol": 1.55}, "binding against two clusters, of 3 and 3 atoms": {"r²SCAN+rVV10": 3.02, "RPBE": 2.66, "PBEsol": 2.91}}, "agreement_on_the_sign": {"heaped less flat, for the whole cluster (positive if flat is lower)": "all 3 methods agree", "binding per atom, against lone adatoms": "all 3 methods agree"}, "structures_in_r²SCAN+rVV10": {"surface_cell_ang": [[11.35, 0.0], [0.0, 11.35]], "flat": {"shape": "planar", "raised_atoms": 0, "distances_between_neighbours_ang": [2.37, 2.38, 2.39, 2.78, 2.78, 2.84, 2.87], "each_atom's_nearest_in_the_slab_ang": ["C 2.00", "C 2.01", "C 2.05", "C 2.05", "C 2.01", "C 2.04"], "heights_over_the_clean_slab's_highest_atom_but_H_ang": [1.82, 1.91, 1.89, 1.95, 1.91, 1.94], "largest_move_of_a_slab_atom_but_H_ang": 0.16, "bader_charge_e": 0.78, "atoms'_Hirshfeld_moments_muB": [0.2, 0.5, 0.1, 0.6, 0.5, 0.6], "moment_of_the_cell_muB": 3.1, "work_function_eV": 3.84, "binding_within_the_cluster_lifted_off_and_frozen_eV": 10.72, "binding_of_that_frozen_cluster_to_the_slab_eV": 17.26, "distance_to_its_periodic_image_ang": 5.4, "atoms_from_its_middle_ang": ["Mo -1.08 0.73 -0.08", "Mo -0.53 -3.08 0.01", "Mo 0.89 -0.61 -0.01", "Mo -2.46 -1.68 0.05", "Mo 2.60 1.69 0.00", "Mo 0.59 2.95 0.04"], "nearest_slab_atoms_ang": ["C -1.34 0.89 -2.06", "C -0.43 -3.49 -1.96", "C 3.05 1.74 -1.96", "C 0.42 3.49 -1.92", "C 1.30 -0.87 -2.00", "C -3.06 -1.73 -1.92", "Ta -0.87 -1.30 -2.06", "Ta 0.86 1.30 -2.06", "Ta 2.65 3.99 -1.96", "Ta -2.68 -3.98 -1.96", "Ta 3.55 -0.48 -2.01", "Ta 1.82 -3.10 -2.02", "Ta -1.84 3.11 -2.02", "Ta -3.58 0.48 -2.02", "Ta -0.01 -5.68 -2.00"]}, "heaped": {"shape": "three-dimensional", "raised_atoms": 1, "distances_between_neighbours_ang": [2.37, 2.51, 2.52, 2.52, 2.55, 2.6, 2.61, 2.69, 2.8], "each_atom's_nearest_in_the_slab_ang": ["C 2.01", "Ta 3.65", "C 2.03", "C 2.05", "C 2.09", "C 2.02"], "heights_over_the_clean_slab's_highest_atom_but_H_ang": [1.85, 3.54, 1.93, 1.98, 1.98, 1.93], "largest_move_of_a_slab_atom_but_H_ang": 0.17, "bader_charge_e": 0.74, "atoms'_Hirshfeld_moments_muB": [0.0, 0.0, 0.2, 0.3, -0.2, 0.2], "moment_of_the_cell_muB": 0.7, "work_function_eV": 3.73, "binding_within_the_cluster_lifted_off_and_frozen_eV": 11.07, "binding_of_that_frozen_cluster_to_the_slab_eV": 15.9, "distance_to_its_periodic_image_ang": 5.4, "atoms_from_its_middle_ang": ["Mo 1.25 0.46 -0.35", "Mo -0.64 0.25 1.34", "Mo -0.39 -1.67 -0.27", "Mo -2.54 -0.20 -0.22", "Mo -1.10 1.97 -0.22", "Mo 3.42 -0.81 -0.27"], "nearest_slab_atoms_ang": ["C 1.37 0.63 -2.35", "C 3.99 -1.14 -2.18", "C -0.37 -2.03 -2.27", "C -2.98 -0.26 -2.23", "C -1.23 2.37 -2.27", "Ta 1.84 -1.70 -2.26", "Ta 3.62 1.09 -2.22", "Ta -0.79 0.19 -2.30", "Ta 1.00 2.88 -2.31", "Ta -2.59 -2.53 -2.29", "Ta -3.48 1.97 -2.29", "Ta 0.08 -4.26 -2.35", "Ta -5.17 -0.72 -2.29"]}}, "lone_adatom": {"binding_against_the_free_atom_eV": {"r²SCAN+rVV10": 3.0, "RPBE": 2.8, "PBEsol": 3.99}, "in_r²SCAN+rVV10": {"each_atom's_nearest_in_the_slab_ang": ["C 1.89"], "heights_over_the_clean_slab's_highest_atom_but_H_ang": [1.77], "largest_move_of_a_slab_atom_but_H_ang": 0.13, "bader_charge_e": 0.08, "atoms'_Hirshfeld_moments_muB": [1.2], "moment_of_the_cell_muB": 0.7, "work_function_eV": 3.29}}, "free_atom's_unpaired_electrons": {"r²SCAN+rVV10": 6.0, "RPBE": 6.0, "PBEsol": 6.0}, "bulk_metal_cohesive_energy_eV": {"r²SCAN+rVV10": 5.99, "RPBE": 5.65, "PBEsol": 7.12}, "clean_slab_in_r²SCAN+rVV10": {"work_function_eV": 3.57}, "other_runs": "Those of the lone adatom, the clean slab and the other references are in this pair's record of two atoms, and each smaller cluster's in its own.", "notes_on_the_results": {"doubts": ["With 6 Mo a learned potential gave a lower structure that came too near its periodic image, such as an endless chain, so a larger cell may hold a lower and longer shape.", "The program questioned the state or energy of the heaped cluster in r²SCAN+rVV10 (unconfirmed_state)."]}, "run_times": ["relaxations with a learned potential, and not DFT, 5 runs (110 atoms): 1 to 25 s each on one shared H100.", "search for a cluster's structures on the learned potential PET-MAD-S v1.6.0 (110 atoms): 479 s on 8 vCPUs (Intel Xeon).", "search for a cluster's structures on the learned potential PET-OMat-S v1.0.0 (110 atoms): 642 s on 8 vCPUs (AMD EPYC).", "r²SCAN+rVV10 points of a first look at a cluster, in the DFT code, 8 runs (110 atoms): 276 to 1,229 s each on 16 vCPUs (AMD EPYC, Intel Xeon).", "r²SCAN+rVV10 points of a first look at a cluster (first steps chosen on PET-MAD-S v1.6.0, corrected to them), in the DFT code, 7 runs (110 atoms): 339 to 821 s each on 16 vCPUs (AMD EPYC, Intel Xeon).", "r²SCAN+rVV10 points of a first look at a cluster (first steps chosen on PET-OMat-S v1.0.0, corrected to them), in the DFT code, 6 runs (110 atoms): 318 to 1,136 s each on 16 vCPUs (AMD EPYC, Intel Xeon).", "r²SCAN+rVV10 points that relax a cluster (first steps chosen on PET-OMat-S v1.0.0, corrected to them), in the DFT code, 2 runs (110 atoms): 963 to 2,355 s each on 16 vCPUs (Intel Xeon).", "r²SCAN+rVV10 points that relax a cluster (first steps chosen on PET-MAD-S v1.6.0, corrected to them), in the DFT code, 2 runs (110 atoms): 584 to 1,009 s each on 16 vCPUs (AMD EPYC, Intel Xeon).", "r²SCAN+rVV10 points that relax a cluster (first steps chosen on PET-MAD-S v1.6.0, corrected to them), in the DFT code (110 atoms): 277 s on 8 vCPUs (Intel Xeon).", "r²SCAN+rVV10 points that relax a cluster, with the search for lower states (first steps chosen on PET-OMat-S v1.0.0, corrected to them), in the DFT code (110 atoms): 1,748 s on 32 vCPUs (AMD EPYC).", "r²SCAN+rVV10 points that relax a cluster, with the search for lower states (first steps chosen on PET-MAD-S v1.6.0, corrected to them), in the DFT code, 2 runs (110 atoms): 1,659 to 2,400 s each on 32 vCPUs (AMD EPYC).", "RPBE points that relax a cluster, with the search for lower states (first steps chosen on PET-OMat-S v1.0.0, corrected to them), in the DFT code (110 atoms): 930 s on 32 vCPUs (AMD EPYC).", "PBEsol points that relax a cluster, with the search for lower states (first steps chosen on PET-OMat-S v1.0.0, corrected to them), in the DFT code (110 atoms): 645 s on 32 vCPUs (AMD EPYC).", "r²SCAN+rVV10 single points of a cluster lifted off its slab, with the search for lower states, in the DFT code, 2 runs (6 atoms): 210 to 656 s each on 8 vCPUs (AMD EPYC, Intel Xeon).", "RPBE points that relax a cluster, with the search for lower states (first steps chosen on PET-MAD-S v1.6.0, corrected to them), in the DFT code (110 atoms): 642 s on 32 vCPUs (AMD EPYC).", "PBEsol points that relax a cluster, with the search for lower states (first steps chosen on PET-MAD-S v1.6.0, corrected to them), in the DFT code (110 atoms): 432 s on 32 vCPUs (AMD EPYC)."]}